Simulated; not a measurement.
{"material": "P-6m2 ZrTe(11-20) on R-3m Bi₂Te₃(0001)", "family": "metals on semiconductors and insulators", "design": {"substrate": "Bi2Te3", "film": "ZrTe", "fit": 1}, "method": "One abrupt interface between two stoichiometric slabs in vacuum, at 0 K, with the film strained to the substrate. Indices are on the axes of each space group's standard setting. Each crystal was relaxed beforehand in r²SCAN+rVV10 in VASP. The learned potential PET-MAD ranked its faces and endings, and with D3 chose the arrangement, and but for magnetic metals and some other magnets set the film's thinning and inner displacements and each slab's far face, which DFT holds as they are. r²SCAN+rVV10 in our DFT code (PAW, 480 eV, dipole correction) relaxed up to 6 Å on each side of the interface, and the same atoms of each slab alone, for up to three pairs of endings. The values are those of the pair with the highest work of separation less the cost of its two cuts, which is the potential's less what the bare slabs gain in DFT. Band edges are those of the unstrained bulk crystals in HSE06, plus any spin–orbit shift, lined up by the atoms' potentials in each slab's middle, and followed to the interface along any field there. The spin–orbit shifts of Bi₂Te₃ are HSE06's own, on that build. They're how far the whole zone's edges move, against the mean potential, when the coupling is turned on.", "check_against_measurements": {"summary": "The barriers were compared with published measurements on 249 pairs, whatever face was measured and with a pair's two barriers related by its measured gap, and were 0.45 eV off for electrons and 0.53 for holes (root mean square), with the largest misses on wide gaps. Their differences between two substrates under one metal beat predicting none, though for electrons only narrowly without the gaps of over 5 eV, but those between two metals on one substrate didn't: they were 0.44 eV off against 0.38, though 70% of those measured at 0.2 eV or more had the right sign. The works were compared with those of 62 pairs, mostly from liquid drops on ceramics or glass and then raised by 28% (the median by which the solid metals' calculated surface energies exceed their liquids' measured surface tensions), and were 0.76 J/m² too high on average, most of all on nitrides, SiC and diamond, and their differences were worse than predicting none (1.04 against 0.54 J/m²). The dipole is unchecked. Where two metals' barriers were calculated to differ by 0.65 eV or more, the measured difference was typically a third of that, so a ranking of metals is the calculation's, and may not hold in real contacts. The 25 electron barriers that were calculated at 0.6 eV or less, with 1.5 eV or more for holes, were 0.5 eV too low on average. About a fifth of the library was added after this comparison: most of its magnets, ordered alloys and semimetals, every crystal of over 24 atoms, and those with Pr, Nd or a noble gas. Eleven electron barriers with those metals, seven of them Cr's, were then 0.77 eV off, or 0.43 without Cr on BN, which was 2.2 eV too low. Three more were stopped unfinished.", "properties": {"electron barrier": {"bar": "missed, with an error in a change of substrate of 0.63 eV, against a bar of 0.40 and 1.31 for predicting no change", "least_change_taken_as_resolved": "0.65 eV"}, "hole barrier": {"bar": "missed, with an error in a change of substrate of 0.80 eV, against a bar of 0.40 and 1.71 for predicting no change", "least_change_taken_as_resolved": "0.8 eV"}}, "failed": {"a barrier's change between two metals on one substrate": "an error of 0.44 eV, against a bar of 0.40 and 0.38 for predicting no change", "work of separation": "an error in a change of 1.04 J/m², against a bar of 0.45 and 0.54 for predicting no change"}}, "known_limit": "Against measurements of liquid metals on crystals with a gap, this method's works of separation did worse than predicting no change. They are those of ideal, clean faces, and can be many times the measured ones, above all on diamond, SiC and nitrides. Our DFT code often warns that a k-mesh, which is shifted off Γ, lacks the crystal's symmetry. For 107 bulk crystals with that warning, the HSE06 gaps were within 0.1 eV of VASP's. Its effect on the slabs is untested.", "warnings": ["Nothing tests how far the two crystals would react in time, or whether this interface could be grown. Other faces, endings or oxygen contents can give very different values."], "caution": "Some of these results are doubtful; see the notes after them.", "substrate": {"formula": "Bi2Te3", "space_group": "R-3m", "lattice_lengths_A": [4.393, 4.393, 31.582], "face": "(0001)", "cells_in_the_ending": 1, "outer_planes_before_relaxing": "Te, Bi at 1.7 Å", "on_the_relaxed_bare_face": "each element's outermost atom lies at a depth of 0.0 Å for Te and 1.7 Å for Bi", "hse06_gap_eV": 0.08, "r2scan_rvv10_gap_without_spin_orbit_coupling_eV": 0.72, "spin_orbit_coupling_included": true, "bare_ionisation_energy_eV": 5.3, "bare_electron_affinity_eV": 5.21}, "film": {"formula": "ZrTe", "space_group": "P-6m2", "lattice_lengths_A": [3.785, 3.785, 3.873], "face": "(11-20)", "cells_in_the_ending": 1, "outer_planes_before_relaxing": "ZrTe, ZrTe at 1.9 Å", "on_the_relaxed_bare_face": "each element's outermost atom lies at a depth of 0.0 Å for Te and 0.9 Å for Zr", "note": "The lattice lengths are the unstrained crystal's, and the bare levels the strained film's.", "bare_work_function_eV": 3.71}, "fit": "2 cells of ZrTe(11-20) on 3 of Bi₂Te₃(0001), with [1-10-1] along [10-10], in 50.1 Å² and 73 atoms; the film is strained by +0.5% and −1.8% in the plane and +0.8% along its normal", "values": {"electron_barrier_eV": null, "hole_barrier_eV": null, "work_of_separation_J_per_m2": 0.82, "shortest_distance_across_A": 2.88, "interface_dipole_eV": null}, "standard_errors": {"electron_barrier_eV": null, "hole_barrier_eV": null, "interface_dipole_eV": null}, "definitions": {"electron_barrier_eV": "The substrate's conduction edge less the Fermi level.", "hole_barrier_eV": "The Fermi level less the substrate's valence edge.", "work_of_separation_J_per_m2": "The energy to part the interface into two relaxed slabs, with the film still strained.", "shortest_distance_across_A": "The shortest distance between an atom of the substrate and one of the film.", "interface_dipole_eV": "How far joining raises the film's levels against the substrate's, from where a common vacuum level puts them.", "standard_errors": "Rough allowances for tied endings, a field in a slab, charge in r²SCAN's bands or a semimetal's gap on the k-mesh. They aren't statistical, and leave out the method's own error."}, "search": ["the learned potential PET-MAD, with D3's dispersion, relaxed 32 placings, and has a work of separation of 0.99 J/m² for this one", "Bi₂Te₃ ends, before relaxing and in one cell of its face, in Te, Bi at 1.7 Å", "ZrTe ends, before relaxing and in one cell of its face, in ZrTe, ZrTe at 1.9 Å"], "other_endings": [], "bonding": "shortest distance across 2.88 Å (Zr–Te, the film's atom first); contacts within 1.17 times their covalent radii and 0.7 Å of both atoms' shortest: Zr–Te 10.0 per nm² at 2.88–3.26 Å", "structure": {"cell_A": [[0.0, 7.609, 0.0], [-6.59, -3.805, 0.0], [0.0, 0.0, 57.6]], "symbols": "Te Bi Te Bi Te Te Bi Te Bi Te Te Bi Te Bi Te Te Bi Te Bi Te Te Bi Te Bi Te Te Bi Te Bi Te Te Bi Te Bi Te Te Bi Te Bi Te Te Bi Te Bi Te Zr Te Zr Te Zr Te Zr Te Zr Te Zr Te Zr Te Zr Te Zr Te Zr Te Zr Te Zr Te Zr Te Zr Te", "substrate_atoms": 45, "positions_from_the_learned_potential_A": [[-4.39, 0.0, 7.24], [-2.19, 1.27, 8.95], [-4.39, 2.54, 11.02], [-4.39, 0.0, 13.05], [-2.2, 1.27, 14.77], [-4.39, 2.54, 17.78], [-2.2, 3.8, 19.5], [-2.2, 1.27, 21.54], [-4.39, 2.54, 23.58], [-2.2, 3.8, 25.3], [-2.2, 1.27, 28.31], [-4.39, 2.54, 30.03], [-4.38, -0.03, 32.02], [-3.18, 1.84, 34.34], [-0.4, 6.0, 36.78], [-6.58, -3.8, 7.24], [-4.39, -2.53, 8.95], [-6.59, -1.26, 11.02], [-6.59, -3.8, 13.05], [-4.39, -2.54, 14.77], [-6.59, -1.27, 17.78], [-4.39, -0.0, 19.5], [-4.39, -2.54, 21.54], [-6.59, -1.27, 23.58], [-4.39, -0.0, 25.3], [-4.39, -2.54, 28.31], [-0.0, 2.54, 30.03], [-6.53, 3.83, 32.12], [-4.5, 4.93, 34.12], [-0.33, 2.39, 35.53], [-2.19, 3.81, 7.24], [-6.58, 1.27, 8.95], [-2.19, -1.26, 11.02], [-2.2, 3.8, 13.05], [-0.0, 5.07, 14.77], [-2.2, -1.27, 17.78], [-0.0, -0.0, 19.5], [-0.0, 5.07, 21.54], [-2.2, -1.27, 23.58], [-0.0, -0.0, 25.3], [-6.59, 1.27, 28.31], [-2.2, -1.27, 30.03], [-2.22, 3.8, 32.04], [-0.02, 5.0, 34.01], [-3.78, -0.28, 36.5], [-2.89, 5.37, 49.45], [-2.22, 2.71, 50.36], [-4.25, 3.01, 48.12], [-3.72, 0.12, 48.06], [-2.63, 5.8, 46.15], [-2.08, 2.96, 46.17], [-4.26, 2.99, 44.25], [-3.71, 0.14, 44.25], [-2.62, 5.84, 42.34], [-2.06, 2.98, 42.35], [-4.26, 2.98, 40.52], [-3.78, 0.08, 40.37], [-6.08, -0.08, 38.35], [-2.26, 2.77, 38.42], [-6.18, -0.34, 49.45], [-5.52, -3.0, 50.36], [-0.95, 1.11, 48.12], [-0.43, 5.83, 48.06], [-5.93, 0.1, 46.15], [-5.38, -2.75, 46.17], [-0.96, 1.09, 44.25], [-0.41, 5.84, 44.25], [-5.91, 0.12, 42.37], [-5.37, -2.72, 42.35], [-0.98, 1.06, 40.46], [-0.42, 5.76, 40.41], [-2.67, 5.66, 38.56], [-5.42, -2.93, 38.48]], "relaxed_positions_A": [[-4.39, 0.0, 7.24], [-2.19, 1.27, 8.95], [-4.39, 2.54, 11.02], [-4.39, 0.0, 13.05], [-2.2, 1.27, 14.77], [-4.39, 2.54, 17.78], [-2.2, 3.8, 19.5], [-2.2, 1.27, 21.54], [-4.39, 2.54, 23.58], [-2.2, 3.8, 25.3], [-2.2, 1.27, 28.31], [-4.39, 2.54, 30.03], [-4.39, -0.04, 32.0], [-3.12, 1.83, 34.32], [-0.35, 6.01, 36.79], [-6.58, -3.8, 7.24], [-4.39, -2.53, 8.95], [-6.59, -1.26, 11.02], [-6.59, -3.8, 13.05], [-4.39, -2.54, 14.77], [-6.59, -1.27, 17.78], [-4.39, 0.0, 19.5], [-4.39, -2.54, 21.54], [-6.59, -1.27, 23.58], [-4.39, 0.0, 25.3], [-4.39, -2.54, 28.31], [0.0, 2.54, 30.03], [-6.52, 3.84, 32.18], [-4.49, 4.93, 34.13], [-0.32, 2.38, 35.55], [-2.19, 3.81, 7.24], [-6.58, 1.27, 8.95], [-2.19, -1.26, 11.02], [-2.2, 3.8, 13.05], [0.0, 5.07, 14.77], [-2.2, -1.27, 17.78], [0.0, 0.0, 19.5], [0.0, 5.07, 21.54], [-2.2, -1.27, 23.58], [0.0, 0.0, 25.3], [-6.59, 1.27, 28.31], [-2.2, -1.27, 30.03], [-2.22, 3.81, 32.04], [-0.02, 4.97, 34.02], [-3.77, -0.21, 36.52], [-2.91, 5.33, 49.48], [-2.25, 2.67, 50.39], [-4.27, 2.98, 48.16], [-3.74, 0.08, 48.1], [-2.66, 5.77, 46.18], [-2.1, 2.92, 46.2], [-4.28, 2.95, 44.28], [-3.73, 0.1, 44.28], [-2.63, 5.81, 42.35], [-2.07, 2.96, 42.39], [-4.25, 3.0, 40.52], [-3.77, 0.09, 40.39], [-6.07, -0.06, 38.39], [-2.24, 2.83, 38.45], [-6.2, -0.37, 49.48], [-5.54, -3.03, 50.39], [-0.97, 1.07, 48.16], [-0.45, 5.79, 48.1], [-5.95, 0.06, 46.18], [-5.4, -2.79, 46.2], [-0.99, 1.05, 44.28], [-0.44, 5.81, 44.28], [-5.92, 0.1, 42.38], [-5.39, -2.74, 42.39], [-0.97, 1.09, 40.46], [-0.43, 5.77, 40.43], [-2.65, 5.71, 38.56], [-5.37, -2.88, 38.51]], "largest_force_eV_per_A": 0.014}, "notes_on_the_results": {"warnings": ["Spin–orbit coupling may close or invert Bi₂Te₃'s gap, so its edges may be out by a few tenths of an eV.", "The joined cell has rearranged, moving an atom of Te in Bi₂Te₃ by 2.7 Å, and another search could end elsewhere.", "The crystals have begun to react or mix, and the values include that. These atoms have lost at least half of their shortest bonds to their own crystal, and are bonded to the other: 1 Te of Bi₂Te₃ (from Bi to Zr).", "The comparison with measurements had no search of the whole zone, and took every spin–orbit shift from r²SCAN, so it doesn't test how the edges of Bi₂Te₃ are found here."], "why_null": "Values of electron_barrier_eV, hole_barrier_eV and interface_dipole_eV that aren't known to be sound are left out."}, "run_times": ["structure search with the learned potential PET-MAD and D3 (73 atoms): 122 s on 16 vCPUs (AMD EPYC).", "r²SCAN+rVV10 potentials and edges of a bulk crystal in our DFT code (5 atoms): 7 s on 16 vCPUs (AMD EPYC).", "HSE06 band edges of a bulk crystal in our DFT code (5 atoms): 10 s on 16 vCPUs (AMD EPYC).", "r²SCAN+rVV10 relaxation of a slab in our DFT code, 3 runs (28 to 73 atoms): 37 to 319 s each on 16 vCPUs (AMD EPYC, Intel Xeon).", "r²SCAN+rVV10 single point of a slab in our DFT code, 3 runs (28 to 73 atoms): 52 to 257 s each on 16 vCPUs (AMD EPYC, Intel Xeon).", "HSE06 band edges of Bi₂Te₃, at listed points and over the zone, in our DFT code (5 atoms): 14 s on 16 vCPUs (AMD EPYC).", "HSE06 band edges of Bi₂Te₃ over the zone, without and with spin–orbit coupling, each started from r²SCAN, in our DFT code (5 atoms): 174 s on 16 vCPUs (Intel Xeon)."]}